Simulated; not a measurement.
{"formula": "TeS2", "space_group": "C2", "property": "band gap", "method": {"name": "HSE06, without phonons or spin–orbit coupling, but for the values that name the coupling", "program": "dft", "known_error": "In our tests on 150 semiconductors to which it gave 1 to 4 eV, HSE06 missed the measured gap by 0.3 eV on average, and was up to about 1 eV too narrow in ionic ones."}, "notes": ["HSE06's band edges were sought on its k-mesh, at points where the ground state's bands lie at or near their edges, and where its own levels pointed to a narrower gap. So a place that symmetry doesn't fix is usually taken from those bands, and is only rough.", "The change that spin–orbit coupling makes to the gap is from HSE06 made self-consistent with it.", "In our tests on 16 gaps under 4 eV, HSE06 with the coupling was 0.2 eV narrower than measured on average, and it can be 1 eV narrower in an ionic crystal.", "Coordinates of k are in the reciprocal axes of the conventional cell."], "values": {"band_gap_eV": 1.86, "gap_type": "indirect", "valence_top_at": "near k = (0.63, 0.42, 0.45)", "conduction_bottom_at": "near k = (0.1, 0, 0.43)", "least_direct_gap_eV": 2.23, "least_direct_gap_at": "near k = (0.9, 0.37, 0.48)", "band_gap_with_spin_orbit_eV": 1.77, "least_direct_gap_with_spin_orbit_eV": 2.16}, "structure": {"cell": {"a": 7.885, "b": 4.171, "c": 4.919, "beta": 89.94}, "sites": [["Te", "2a", 0, 0, 0], ["S", "4c", 0.097, 0.6262, 0.6438]], "relaxed_in": "r²SCAN+rVV10", "starting_structure": "a guess, made by putting other elements into another crystal's structure, and relaxing or resizing it with learned potentials"}, "ground_state": {"method": "r²SCAN+rVV10", "program": "dft", "energy_above_hull_meV_per_atom": 52, "band_gap_eV": 1.31, "band_gap_with_spin_orbit_eV": 1.22, "magnetic_order": "none"}, "run_times": {"this_property": ["HSE06 single point with band energies, 2 runs (3 atoms): 7 s (48 k-points, bands at 3 k-points) and 16 s (243 k-points, bands at 9 k-points) on 16 vCPUs (AMD EPYC).", "HSE06+SOC single point with band energies (3 atoms, 48 k-points, bands at 3 k-points): 27 s on 16 vCPUs (AMD EPYC).", "Together these used 13 vCPU-minutes."]}}